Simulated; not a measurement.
{"formula": "Ge(PO4)(OH)", "space_group": "P2_1/c", "property": "Bader charges", "method": {"name": "r²SCAN, with Bader's analysis of the density", "program": "our DFT code", "known_error": "In our tests on over 100 crystals, our DFT code's and VASP's mean charges of an element differed by 0.01 e in the median, and by about 0.3 e at most, in perchlorates, where our DFT code's match a calculation with all the electrons."}, "notes": ["Sites are numbered by element in the order of the structure's list, and are given only where an element's atoms differ by 0.05 e or more.", "A Bader charge is not an oxidation state: in a salt it's usually smaller, and in an alloy it also counts how the atoms share the space.", "Our own script averages the atoms' charges, and gives any maximum of the density on a bond between two like atoms of a non-metal or metalloid to those atoms.", "The remaining notes are on the crystal's structure and ground state.", "The gap in r²SCAN is typically 20 to 30% too narrow, by our tests."], "structure": {"cell": {"a": 7.079, "b": 6.987, "c": 7.172, "beta": 120.24}, "sites": [["Ge", "4e", 0.2468, 0.2481, 0.2474], ["H", "4e", 0.2052, 0.0203, 0.9747], ["P", "4e", 0.2519, 0.6268, 0.0025], ["O", "4e", 0.0602, 0.731, 0.403], ["O", "4e", 0.2368, 0.5009, 0.1693], ["O", "4e", 0.2429, 0.1563, 0.9948], ["O", "4e", 0.2535, 0.5041, 0.8262], ["O", "4e", 0.4507, 0.7413, 0.6071]], "relaxed_in": "r²SCAN", "starting_structure": "a guess, made by putting other elements into another crystal's structure, and relaxing or resizing it with learned potentials"}, "values": {"mean_charges_e": {"Ge": 2.7, "H": 0.65, "P": 3.92, "O": -1.45}, "charges_of_unlike_sites_e": {"O1": -1.49, "O2": -1.5, "O3": -1.27, "O4": -1.51, "O5": -1.49}, "mean_basin_volumes_Å3": {"Ge": 5.8, "H": 1.5, "P": 2.7, "O": 13.3}}, "ground_state": {"method": "r²SCAN", "program": "our DFT code", "energy_above_hull_meV_per_atom": 0, "magnetic_order": "none"}, "run_times": {"this_property": ["Our DFT code, r²SCAN single point with Bader charges (32 atoms, 126 k-points): 23 s on 16 vCPUs (Intel Xeon)."]}}